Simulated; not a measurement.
{"formula": "Al2SbSe4", "space_group": "P4/nnc", "property": "effective masses", "method": {"name": "r²SCAN+rVV10 without spin–orbit coupling or phonons, as the bare bands' conductivity masses, averaged over each edge's carriers at 300 K", "program": "The DFT code and BoltzTraP2 26.3.1", "known_error": "In our tests against HSE06 with spin–orbit coupling, r²SCAN's mean masses were 8% off for the electrons of 12 semiconductors and 13% off for the holes of nine, which were mostly too light."}, "notes": ["A carrier's mass is the harmonic mean over directions.", "The distance to the next band is the least at one k-point, among the states within 0.1 eV of the edge.", "Spin–orbit coupling on its heavy atoms can change the masses markedly.", "Coordinates of k are in the reciprocal axes of the conventional cell.", "The remaining notes are on the crystal's structure and ground state.", "The gap in r²SCAN+rVV10 is typically 20 to 30% too narrow, by our tests.", "With spin–orbit coupling a gap in r²SCAN+rVV10 is usually too narrow, so it needn't be nearer the real one than the gap without."], "caution": "The crystal's structure or ground state is in some doubt; see the notes after the results.", "values": {"electron_mass_mₑ": 1.4, "electron_masses_by_direction_mₑ": {"in the ab plane": 1.2, "along c": 2.9}, "electron_density_of_states_mass_mₑ": 3.3, "effective_density_of_conduction_states_at_300_K_per_cm3": 1.5e+20, "conduction_bottom_at": "near k = (0.17, 0.17, 0)", "distance_to_the_next_conduction_band_eV": 0.0, "hole_mass_mₑ": 2.3, "hole_masses_by_direction_mₑ": {"in the ab plane": 2.4, "along c": 2.2}, "hole_density_of_states_mass_mₑ": 7.7, "effective_density_of_valence_states_at_300_K_per_cm3": 5.4e+20, "valence_top_at": "near k = (0.17, 0, 0.42)", "distance_to_the_next_valence_band_eV": 0.0}, "structure": {"origin_choice": 2, "cell": {"a": 7.705, "c": 12.437}, "sites": [["Al", "4c", 0.25, 0.75, 0.75], ["Al", "4d", 0.25, 0.75, 0], ["Sb", "4e", 0.25, 0.25, 0.1278], ["Se", "16k", 0.0853, 0.5787, 0.6258]], "relaxed_in": "r²SCAN+rVV10", "starting_structure": "a guess, made by putting other elements into another crystal's structure, and relaxing or resizing it with learned potentials"}, "ground_state": {"method": "r²SCAN+rVV10", "program": "dft", "energy_above_hull_meV_per_atom": 0, "magnetic_order": "none"}, "notes_on_the_results": {"notes": ["The remaining notes are on the crystal's structure and ground state.", "The ground state's band edges weren't searched for again with spin–orbit coupling, so its gap with that may be too wide."]}, "run_times": {"this_property": ["r²SCAN+rVV10 single point with band energies, 6 runs (28 atoms, 18 k-points): from 16 s (bands at 16 k-points) to 2.0 min (bands at 320 k-points) on 16 vCPUs (AMD EPYC), summing to 7.1 min.", "r²SCAN+rVV10 single point with band energies (28 atoms, 18 k-points, bands at 2 k-points): 16 s on 4 vCPUs (AMD EPYC).", "BoltzTraP2, band interpolation and Boltzmann transport (28 atoms, 11 bands, 518 irreducible k-points): 6 s on 4 vCPUs (AMD EPYC).", "Together these used 1.9 vCPU-hours."]}}